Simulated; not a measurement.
{"property": "segregation of a dopant, solute or vacancy to a planar fault", "host": "Ge", "host_structure": "diamond-cubic", "fault": "extrinsic stacking fault on (1 1 1)", "guest": "interstitial Ni, neutral", "series": ["Interstitials at the extrinsic stacking fault on (1 1 1) in diamond-cubic Ge"], "definition": "A segregation energy is that of the cell with the guest at a site, less that with it at the reference, 11.5 Å from the fault's middle. A negative one means that the fault binds the guest. The record is for this charge alone, which needn't be the stable one.", "method": "r²SCAN in VASP 6.6.1, with plane waves and PAW, in a fixed periodic cell of 168 sites, in which the faults lie 23 Å apart and the guest 13.9 Å from its images. The learned potential PET-MAD, which knows no charge, relaxed 16 starts, in the empty spheres and bonds near the fault and far from it. r²SCAN relaxed every atom from 9 starts, among them the potential's lowest forms, shaken and without symmetry. It took the PAW files Ge and Ni, and our own optimiser moved the atoms. Any Bader charges are critic2's, on VASP's grid, and any moments are within the PAW spheres. The plane waves had a cutoff of 350 eV, with Gaussian smearing of 0.01 eV, and energies are taken to zero width. The k-mesh was 2×2×1, shifted off Γ. Each final structure was run with and without spin, unless it had closed shells and a gap of over 0.4 eV, and the lower state kept. HSE06 and PBEsol repeated the main sites as single points on r²SCAN's structures, at 350 and 350 eV. The structures were scaled by 1.004 for PBEsol, which brings the pure host to that functional's own volume. HSE06 began from r²SCAN's spin, at the one k-point (¼, ¼, ¼) and with a coarser grid for the orbitals, and its energies add r²SCAN's change from those to its own mesh and grid. There is no spin–orbit coupling, and no vibration or temperature. Neighbours are listed out to 3.00 Å, or to 1.22 times the nearest one's distance if that is more. The clean fault's and the perfect crystal's values are from smaller cells, with their own meshes and cutoffs.", "known_errors": "No segregation energy has been checked against a measurement. Wider or longer cells moved ten guests' energies by 0.003 eV (3%) on average, and at most by 0.019. A search with about three times the starts, and harder shakes, changed one of 32 cases drawn at random by over 0.01 eV: an interstitial H, by 0.08. None of those guests had a lone pair. Any checks and tests that are quoted were made in another program, our DFT code, on like cells. On 33 cases in semiconductors, the two programs' segregation energies differed on average by 0.005 eV (2%) in r²SCAN and 0.004 (2%) in HSE06, and at most by 0.04 of 1.5 eV.", "segregation_energy_on_the_lowest_site_found_in_or_beside_the_fault_eV": {"r2SCAN": -0.16, "HSE06": -0.111, "PBEsol": -0.159}, "agreement": "The methods agree on the sign. They span 0.049, or 34% of their mean size.", "sites": [{"height_ang": -0.01, "segregation_energy_eV": {"r2SCAN": -0.02}, "r2SCAN": {"neighbours_ang": "3 Ge at 2.405, 2 Ge at 2.409, 1 Ge at 2.413", "bader_charge_e": -0.1, "gap_on_a_mesh_that_misses_the_band_edges_eV": 0.72}}, {"height_ang": -1.64, "segregation_energy_eV": {"r2SCAN": -0.107, "HSE06": -0.089, "PBEsol": -0.095}, "r2SCAN": {"neighbours_ang": "6 Ge at 2.407", "bader_charge_e": -0.1, "gap_on_a_mesh_that_misses_the_band_edges_eV": 0.68}}, {"height_ang": -3.29, "segregation_energy_eV": {"r2SCAN": -0.16, "HSE06": -0.111, "PBEsol": -0.159}, "r2SCAN": {"neighbours_ang": "2 Ge at 2.323, 3 Ge at 2.428, 1 Ge at 2.432", "bader_charge_e": -0.1, "gap_on_a_mesh_that_misses_the_band_edges_eV": 0.71}}, {"height_ang": -9.86, "segregation_energy_eV": {"r2SCAN": 0.003}, "r2SCAN": {"neighbours_ang": "6 Ge at 2.408", "bader_charge_e": -0.1, "gap_on_a_mesh_that_misses_the_band_edges_eV": 0.79}}, {"height_ang": 11.49, "role": "the reference", "stands_at_eV": 0.0, "r2SCAN": {"neighbours_ang": "4 Ge at 2.406, 2 Ge at 2.409", "bader_charge_e": -0.1, "gap_on_a_mesh_that_misses_the_band_edges_eV": 0.76}}], "relaxation_volume_at_the_reference_from_the_cell's_pressure_r2SCAN_ang3": 7.3, "clean_fault_r2SCAN": {"energy_mJ_per_m2": 71.8, "expansion_along_the_normal_ang": 0.043, "volume_for_each_site_ang3": 22.95}, "perfect_crystal_r2SCAN": {"space_group": "Fd-3m (227)", "unstrained_cell_to_which_the_indices_refer": {"a_ang": 5.68, "b_ang": 5.68, "c_ang": 5.68, "alpha": 90.0, "beta": 90.0, "gamma": 90.0}, "bulk_modulus_at_fixed_shape_and_sites_GPa": 73, "unstrained_gap_on_its_own_denser_mesh_eV": 0.37}, "structures_r2SCAN": {"about": "The atoms are those nearest the guest, in Å from it, with z along the fault's normal.", "cell_ang": [[12.049, -6.957, 0.0], [0.0, 13.913, 0.0], [0.0, 0.0, 22.998]], "at_a_height_of_-3.29_ang": ["Ni 0.000 0.000 0.000", "Ge -0.005 0.767 -2.193", "Ge -0.005 0.766 2.193", "Ge 2.006 -0.489 -1.273", "Ge 2.007 -0.490 1.275", "Ge -2.011 -0.489 -1.273", "Ge -2.012 -0.490 1.274", "Ge -0.003 3.036 -1.249", "Ge -0.003 3.036 1.251", "Ge 2.005 -2.801 -2.075", "Ge 2.004 -2.802 2.078", "Ge -2.012 -2.801 -2.075", "Ge -2.012 -2.802 2.076", "Ge -0.003 -3.942 -1.239", "Ge -0.003 -3.943 1.241"], "at_the_reference": ["Ni 0.000 0.000 0.000", "Ge -2.049 -1.184 -0.426", "Ge 0.000 2.368 -0.427", "Ge 2.049 1.181 0.455", "Ge 2.053 -1.185 -0.426", "Ge -2.048 1.185 0.454", "Ge 0.003 -2.366 0.455", "Ge 0.001 0.000 -3.661", "Ge 0.001 0.001 3.689", "Ge -2.020 -1.167 -2.878", "Ge 0.001 2.334 -2.879", "Ge 2.022 -1.167 -2.878", "Ge -2.020 1.168 2.905", "Ge 0.001 -2.333 2.906", "Ge 2.022 1.167 2.906"]}, "run_times": ["r²SCAN relaxation of the perfect crystal, in VASP (2 atoms): 169 s on 16 vCPUs (AMD EPYC).", "r²SCAN relaxation of a fault, with single points of it and of the perfect crystal, in VASP (14 atoms): 325 s on 32 vCPUs (AMD EPYC).", "a search of a guest's sites and forms on the learned potential PET-MAD (168 atoms): 126 s on 16 vCPUs (AMD EPYC).", "r²SCAN runs of the wide cell without a guest, in VASP, 2 runs (168 atoms): 398 to 1,621 s each on 32 vCPUs (AMD EPYC).", "r²SCAN relaxation and single point of a guest at one site, in VASP, 9 runs (169 atoms): 2,496 to 25,325 s each on 32 vCPUs (AMD EPYC, Intel Xeon).", "HSE06 single points on r²SCAN's structures, in VASP, 3 runs (169 atoms): 1,998 to 2,879 s each on 32 vCPUs (AMD EPYC).", "PBEsol search for the perfect crystal's volume, in VASP (2 atoms): 15 s on 16 vCPUs (AMD EPYC).", "PBEsol single points on r²SCAN's structures, in VASP, 3 runs (169 atoms): 606 to 1,376 s each on 32 vCPUs (AMD EPYC, Intel Xeon)."]}